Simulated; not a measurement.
{"formula": "La2Y2Sn2O", "space_group": "I4/mmm", "property": "magnetic ground state among collinear orders", "method": {"name": "r²SCAN", "program": "dft", "known_error": "On metals with no moment on V to Ni or in an f shell in our tests, it told rightly whether a magnet has a net moment or is an antiferromagnet in 4 of 7, gave moments to 7 of 18 that have no magnetic order, and made weak magnets' moments several times too large. Its competing phases and elements may have used any of our builds. Put on one zero, their energies agreed within 0.13 meV per atom in nine of ten, but about one magnetic run in fifty ended in another state."}, "notes": ["The moments are spins alone, and a site's is that within a sphere whose radius is about 0.4 of its atom's shortest bond.", "The values with spin–orbit coupling rest on a further run, with no atom moved and the spins started along c. All the others leave it out.", "The polarisation is averaged over about 0.1 eV.", "r²SCAN can give a metal moments that are too large, or that the real one lacks, and can choose the wrong order."], "caution": "Some of these results are doubtful; see the notes after them.", "structure": {"cell": {"a": 4.657, "c": 17.518}, "sites": [["La", "4e", 0, 0, 0.1758], ["Y", "4c", 0, 0.5, 0], ["Sn", "4e", 0, 0, 0.3706], ["O", "2a", 0, 0, 0]], "relaxed_in": "r²SCAN", "starting_structure": "a guess, made by putting other elements into another crystal's structure, and relaxing or resizing it with learned potentials"}, "values": {"magnetic_order": "ferromagnetic", "kind_of_order_is_decided_in_this_method": true, "net_moment_μB_per_formula_unit": 1.74, "magnetisation_T": 0.11, "site_moments_μB": {"La": 0.22, "Y": 0.07, "Sn": -0.04}, "spin_polarisation_at_fermi_level_percent": 38, "with_spin_orbit": {"sizes_of_spin_moments_μB": {"La": 0.2}, "net_spin_moment_μB_per_formula_unit": 1.69}, "without_it_on_the_same_k_points": {"sizes_of_spin_moments_μB": {"La": 0.21}, "net_spin_moment_μB_per_formula_unit": 1.69}, "list_of_orders": [{"order": "parallel spins", "energy_meV_per_magnetic_atom": 0}, {"order": "spins opposed in all of the La–La pairs at 6.16 Å", "energy_meV_per_magnetic_atom": 25}, {"order": "no moments", "energy_meV_per_magnetic_atom": 90}]}, "ground_state": {"method": "r²SCAN", "program": "dft", "energy_above_hull_meV_per_atom": 0}, "notes_on_the_results": {"notes": ["By their coarse meshes of k-points, the list's energies can be several meV off.", "The pairs that O bridges at over 140° are La–O–La at 6.16 Å (180°).", "This is the lowest state found from nine collinear starts. The list's distances and energies, per La, are from rougher runs with fewer k-points, on the structure relaxed from parallel spins. With the two compared states relaxed and with the full k-points, the best other state lies 24 meV per La higher. Most of the moment lies outside the spheres of the atoms that count as magnetic, so these energies aren't couplings between those atoms' spins."]}}